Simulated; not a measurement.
{"subject": "Diffusion of Cl along the Σ5 (310)[001] symmetric tilt boundary of Rh (fcc)", "series": ["Solutes and the host's own atoms diffusing along the Σ5 (310)[001] symmetric tilt boundary of Rh (fcc), in which the moving element changes", "Diffusion of Cl along grain boundaries of Rh (fcc), in which the boundary changes", "Diffusion of Cl along the Σ5 (310)[001] symmetric tilt boundary of metals, in which the host changes"], "method": "Plane-wave PAW r²SCAN, at a cutoff of 450 eV, with no spin–orbit coupling, zero-point energy, tunnelling or entropy. The periodic cell has 152 sites and one defect, 9.7 Å from its images. Its size is fixed, as are the atoms at its second boundary, 11.8 Å away. The perfect crystal's cell has 108 sites, and meshes that are about as dense. A learned potential proposed the defect's forms and the hops between them, some of several atoms at once, within about 4.5 Å of the boundary. An optimiser of ours then relaxed on r²SCAN's forces the forms that might be lowest, and the forms and saddles of the lowest routes, aiming at 0.03 eV/Å, on 4 k-points and with a Gaussian smearing of 0.25 eV. Those runs had no spin. It passed by those of the host's hops that the potential, corrected by the case's DFT results, put about 0.3 eV or more under their route's top. Hops in which atoms pass from site to site in a ring round the cell were left out. Each relaxed hop was traced from end to end, in steps that move no atom by more than about 1 Å, so a short one may have no points but its ends and its top. No frequencies were calculated. Each energy is a single point on 28 k-points, with a search for lower electronic states, extrapolated from a smearing of 0.15 eV. There the program solves a few k-points and interpolates to the rest, and the search's trials take a coarser mesh. The other methods are such single points on r²SCAN's deciding structures, on 28 k-points, scaled to their own volume of Rh: PBEsol (390 eV, lengths × 0.9943) and RPBE (390 eV, lengths × 1.0142). Lengths, charges and moments are r²SCAN's. A route is a chain of hops that carries Cl on without end, at least partly along the named direction, and its migration barrier is its highest point over that defect's lowest form. A guest and its vacancy or extra atom travel together, within about half the cell's width, so routes on which they part are left out. Each activation energy counts from the lowest state in its own cell, so where the boundary binds the mover it can have a higher one than the crystal and still carry more. An activation energy adds the cost of forming that defect from the lowest state of Cl in the same cell, with the host's atoms taken from or given to the perfect crystal.", "known_errors": "In random cases without a gap, a second search, twice as hard and on another potential, changed the easiest direction's value by 0.03 eV on average (2% of the mean value), and by over 0.1 eV in 4 of 32, and the other direction's by 0.02 eV on average (1% of the mean value), and by over 0.1 eV in 3 of 32. In tests, mostly of metals' grain boundaries, a new search in a cell of about twice the area changed the easiest direction's value by 0.15 eV on average (8% of the mean value), and by over 0.1 eV in 7 of 12, and the other direction's by 0.13 eV on average (6% of the mean value), and by over 0.1 eV in 3 of 11. One ordered boundary or interface at 0 K isn't a real one, which is more disordered and has many routes.", "lab_check": "This sort missed its lab check, of activation energies in metals. Differences between guests in one metal were off by 0.41 eV, or 148% of their measured size. Differences between metals' self-diffusion were off by 0.50 eV, or 54% of their measured size. Most guests' measurements are of the triple product, which includes segregation, and were compared with the route's top over the guest in the perfect crystal. The median of three of our higher-energy boundaries stood for a polycrystal. Each was taken in its easiest direction, though a real polycrystal needs the harder ones too.", "clean_boundary": {"method": "r²SCAN", "crystal": "fcc", "sigma": 5, "disorientation_deg": 36.87, "energy_J_m2": 1.458, "excess_volume_A": 0.35, "work_of_separation_J_m2": 4.14, "roomiest_hole_radius_A": 2.08, "roomiest_hole_radius_in_the_bulk_A": 1.9, "repeat_in_coincidence_cells": 1, "found_by": "A search of 3,467 trials on interatomic potentials, ranked by the learned PET-MAD, varied the grains' slide, the boundary's number of atoms and its repeat, at the crystal's composition. r²SCAN relaxed the lowest candidates, and this is the lowest of those that ended soundly, or the simplest that ties with it."}, "doubts": ["Some of these results are doubtful; see the notes after them."], "in_the_perfect_crystal": [{"defect": "Cl on a site", "searched": {"PET-MAD": {"starts": 5, "forms": 1}, "r²SCAN": {"forms": 1}}, "forms": [{"form": "A", "Cl": {"neighbours_A": {"Rh": [2.41, 2.41, 2.41, 2.41]}, "next_atom_beyond_those_A": 2.79, "Voronoi_volume_A3": 14.2, "from_the_nearest_Rh_site_A": 0.52, "Bader_charge_e": -0.4}, "over_the_lowest_form_eV": {"r²SCAN": 0.0}}], "lowest_form_over_the_lowest_state_of_Cl_here_eV": {"r²SCAN": 0.0, "PBEsol": 0.0, "RPBE": 0.0}}, {"defect": "Cl in place of Rh, with one Rh vacancy", "searched": {"PET-MAD": {"starts": 20, "forms": 5, "paths": 13}, "r²SCAN": {"forms": 2, "paths": 1, "further_tops_looked_at": 1}}, "forms": [{"form": "A", "Cl": {"neighbours_A": {"Rh": [2.36, 2.36, 2.36, 2.36]}, "next_atom_beyond_those_A": 3.04, "Voronoi_volume_A3": 17.0, "from_the_nearest_Rh_site_A": 1.34, "Bader_charge_e": -0.42}, "emptiest_Rh_site_before_it_was_emptied": {"neighbours_A": {"Rh": [2.69, 2.69, 2.69, 2.69, 2.69, 2.69, 2.69, 2.69, 2.69, 2.69, 2.69, 2.69]}, "next_atom_beyond_those_A": 3.8, "Voronoi_volume_A3": 13.7}, "nearest_atom_to_that_site_now_A": 1.35, "Cl_to_that_A": 1.35, "over_the_lowest_form_eV": {"r²SCAN": 0.0}}, {"form": "B", "Cl": {"neighbours_A": {"Rh": [2.41, 2.41, 2.42, 2.42]}, "next_atom_beyond_those_A": 2.76, "Voronoi_volume_A3": 14.3, "from_the_nearest_Rh_site_A": 0.54, "Bader_charge_e": -0.41}, "emptiest_Rh_site_before_it_was_emptied": {"neighbours_A": {"Rh": [2.69, 2.69, 2.69, 2.69, 2.69, 2.69, 2.69, 2.69, 2.69, 2.69, 2.69, 2.69]}, "next_atom_beyond_those_A": 3.8, "Voronoi_volume_A3": 13.7}, "nearest_atom_to_that_site_now_A": 2.59, "Cl_to_that_A": 4.21, "over_the_lowest_form_eV": {"r²SCAN": 1.24}}], "lowest_form_over_the_lowest_state_of_Cl_here_eV": {"r²SCAN": 0.44, "PBEsol": 0.79, "RPBE": 0.46}, "main_hops": [{"hop": 1, "between_forms": ["A", "B"], "atoms_that_move_A": [["Rh", 2.57], ["Cl", 1.02]], "Cl_at_the_top": {"neighbours_A": {"Rh": [2.35, 2.37, 2.38, 2.38, 2.45]}, "next_atom_beyond_those_A": 2.99, "Voronoi_volume_A3": 15.2, "Bader_charge_e": -0.4}, "top_over_its_two_ends_eV": {"r²SCAN": [2.29, 1.04]}, "top_over_the_lowest_form_eV": {"r²SCAN": 2.29}}], "lowest_route_in_any_direction": {"hops_in_a_repeat": 4, "repeat_A": 2.69, "highest_hop": 1, "migration_barrier_eV": {"r²SCAN": 2.29, "PBEsol": 2.39, "RPBE": 2.13}}}, {"defect": "Cl as an interstitial, or on a site beside an interstitial Rh atom", "searched": {"PET-MAD": {"starts": 44, "forms": 3, "paths": 24}, "r²SCAN": {"forms": 2, "paths": 1}}, "forms": [{"form": "A", "Cl": {"neighbours_A": {"Rh": [2.15, 2.15, 2.15, 2.15, 2.15, 2.15]}, "next_atom_beyond_those_A": 3.34, "Voronoi_volume_A3": 9.9, "from_the_nearest_Rh_site_A": 1.9, "Bader_charge_e": -0.42}, "over_the_lowest_form_eV": {"r²SCAN": 0.0}}, {"form": "B", "Cl": {"neighbours_A": {"Rh": [2.06, 2.06, 2.06, 2.06]}, "next_atom_beyond_those_A": 3.18, "Voronoi_volume_A3": 11.9, "from_the_nearest_Rh_site_A": 1.65, "Bader_charge_e": -0.31}, "over_the_lowest_form_eV": {"r²SCAN": 0.41}}], "lowest_form_over_the_lowest_state_of_Cl_here_eV": {"r²SCAN": 2.51, "PBEsol": 2.51, "RPBE": 2.36}, "main_hops": [{"hop": 1, "between_forms": ["B", "A"], "atoms_that_move_A": [["Cl", 1.65]], "Cl_at_the_top": {"neighbours_A": {"Rh": [2.04, 2.04, 2.04, 2.41, 2.61, 2.61, 2.62]}, "next_atom_beyond_those_A": 3.12, "Voronoi_volume_A3": 11.1, "Bader_charge_e": -0.4}, "top_over_its_two_ends_eV": {"r²SCAN": [0.95, 1.36]}, "top_over_the_lowest_form_eV": {"r²SCAN": 1.36}}], "lowest_route_in_any_direction": {"hops_in_a_repeat": 2, "repeat_A": 2.69, "highest_hop": 1, "migration_barrier_eV": {"r²SCAN": 1.36, "PBEsol": 1.51, "RPBE": 1.23}}}], "at_the_boundary": [{"defect": "Cl on a site", "searched": {"PET-MAD": {"starts": 23, "forms": 8}, "r²SCAN": {"forms": 2}}, "forms": [{"form": "A", "Cl": {"height_A": 0.4, "neighbours_A": {"Rh": [2.33, 2.37, 2.45, 2.48]}, "next_atom_beyond_those_A": 2.76, "Voronoi_volume_A3": 15.5, "from_the_nearest_Rh_site_A": 0.59, "Bader_charge_e": -0.45}, "over_the_lowest_form_eV": {"r²SCAN": 0.0}}], "lowest_form_over_the_lowest_state_of_Cl_here_eV": {"r²SCAN": 0.0, "PBEsol": 0.0, "RPBE": 0.0}}, {"defect": "Cl in place of Rh, with one Rh vacancy", "searched": {"PET-MAD": {"starts": 167, "forms": 129, "paths": 998}, "r²SCAN": {"forms": 11, "paths": 8, "further_tops_looked_at": 29}}, "forms": [{"form": "A", "Cl": {"height_A": 0.77, "neighbours_A": {"Rh": [2.36, 2.45, 2.46, 2.68, 2.69]}, "next_atom_beyond_those_A": 2.99, "Voronoi_volume_A3": 17.7, "from_the_nearest_Rh_site_A": 1.07, "Bader_charge_e": -0.46}, "emptiest_Rh_site_before_it_was_emptied": {"height_A": 1.77, "neighbours_A": {"Rh": [2.45, 2.6, 2.63, 2.63, 2.64, 2.64, 2.67, 2.67, 2.72, 2.72]}, "next_atom_beyond_those_A": 3.56, "Voronoi_volume_A3": 14.3}, "nearest_atom_to_that_site_now_A": 1.6, "Cl_to_that_A": 1.6, "over_the_lowest_form_eV": {"r²SCAN": 0.0}}, {"form": "B", "Cl": {"height_A": 0.49, "neighbours_A": {"Rh": [2.46, 2.48, 2.48]}, "next_atom_beyond_those_A": 2.97, "Voronoi_volume_A3": 18.9, "from_the_nearest_Rh_site_A": 1.12, "Bader_charge_e": -0.45}, "emptiest_Rh_site_before_it_was_emptied": {"height_A": 1.77, "neighbours_A": {"Rh": [2.45, 2.6, 2.63, 2.63, 2.64, 2.64, 2.67, 2.67, 2.72, 2.72]}, "next_atom_beyond_those_A": 3.56, "Voronoi_volume_A3": 14.3}, "nearest_atom_to_that_site_now_A": 1.33, "Cl_to_that_A": 1.33, "over_the_lowest_form_eV": {"r²SCAN": 0.05}}, {"form": "C", "Cl": {"height_A": 0.45, "neighbours_A": {"Rh": [2.25, 2.39, 2.39, 2.52]}, "next_atom_beyond_those_A": 2.91, "Voronoi_volume_A3": 16.3, "from_the_nearest_Rh_site_A": 0.78, "Bader_charge_e": -0.45}, "emptiest_Rh_site_before_it_was_emptied": {"height_A": 0.58, "neighbours_A": {"Rh": [2.45, 2.59, 2.59, 2.6, 2.61, 2.7, 2.7, 2.72, 2.72]}, "next_atom_beyond_those_A": 3.22, "Voronoi_volume_A3": 14.4}, "nearest_atom_to_that_site_now_A": 2.34, "Cl_to_that_A": 2.47, "over_the_lowest_form_eV": {"r²SCAN": 0.83}}, {"form": "D", "Cl": {"height_A": 1.54, "neighbours_A": {"Rh": [2.27, 2.28, 2.35, 2.35]}, "next_atom_beyond_those_A": 3.02, "Voronoi_volume_A3": 16.1, "from_the_nearest_Rh_site_A": 1.17, "Bader_charge_e": -0.42}, "emptiest_Rh_site_before_it_was_emptied": {"height_A": 1.77, "neighbours_A": {"Rh": [2.45, 2.6, 2.63, 2.63, 2.64, 2.64, 2.67, 2.67, 2.72, 2.72]}, "next_atom_beyond_those_A": 3.56, "Voronoi_volume_A3": 14.3}, "nearest_atom_to_that_site_now_A": 2.21, "Cl_to_that_A": 4.62, "host_atoms_well_off_their_sites": 2, "over_the_lowest_form_eV": {"r²SCAN": 1.09}}, {"form": "E", "Cl": {"height_A": 1.51, "neighbours_A": {"Rh": [2.28, 2.3, 2.31, 2.32]}, "next_atom_beyond_those_A": 2.95, "Voronoi_volume_A3": 15.6, "from_the_nearest_Rh_site_A": 1.26, "Bader_charge_e": -0.42}, "emptiest_Rh_site_before_it_was_emptied": {"height_A": 0.58, "neighbours_A": {"Rh": [2.45, 2.59, 2.59, 2.6, 2.61, 2.7, 2.7, 2.72, 2.72]}, "next_atom_beyond_those_A": 3.22, "Voronoi_volume_A3": 14.4}, "nearest_atom_to_that_site_now_A": 2.24, "Cl_to_that_A": 3.6, "host_atoms_well_off_their_sites": 1, "over_the_lowest_form_eV": {"r²SCAN": 1.18}}], "lowest_form_over_the_lowest_state_of_Cl_here_eV": {"r²SCAN": 0.42, "PBEsol": 0.61, "RPBE": 0.38}, "main_hops": [{"hop": 1, "between_forms": ["B", "one that isn't listed"], "atoms_that_move_A": [["Rh", 2.81], ["Rh", 2.79], ["Cl", 1.26]], "Cl_at_the_top": {"height_A": 0.07, "neighbours_A": {"Rh": [2.27, 2.29, 2.34]}, "next_atom_beyond_those_A": 2.77, "Voronoi_volume_A3": 16.3, "Bader_charge_e": -0.43}, "top_over_the_lowest_form_eV": {"r²SCAN": 1.39}}, {"hop": 2, "between_forms": ["B", "C"], "atoms_that_move_A": [["Rh", 2.44], ["Cl", 1.04]], "Cl_at_the_top": {"height_A": 0.2, "neighbours_A": {"Rh": [2.25, 2.4, 2.4, 2.44]}, "next_atom_beyond_those_A": 2.78, "Voronoi_volume_A3": 14.6, "Bader_charge_e": -0.45}, "top_over_its_two_ends_eV": {"r²SCAN": [1.41, 0.63]}, "top_over_the_lowest_form_eV": {"r²SCAN": 1.45}}, {"hop": 3, "between_forms": ["D", "E"], "atoms_that_move_A": [["Rh", 2.01], ["Cl", 1.61]], "Cl_at_the_top": {"height_A": 1.55, "neighbours_A": {"Rh": [2.29, 2.3, 2.3, 2.31]}, "next_atom_beyond_those_A": 2.97, "Voronoi_volume_A3": 15.6, "Bader_charge_e": -0.42}, "top_over_its_two_ends_eV": {"r²SCAN": [0.4, 0.3]}, "top_over_the_lowest_form_eV": {"r²SCAN": 1.48}}], "lowest_route_along_[001]": {"hops_in_a_repeat": 13, "repeat_A": {"[001]": 3.8, "[1-30]": 0.0}, "highest_hop": 3, "migration_barrier_eV": {"r²SCAN": 1.48, "PBEsol": 1.41, "RPBE": 1.34}}, "lowest_route_along_[1-30]": {"hops_in_a_repeat": 6, "repeat_A": {"[001]": 0.0, "[1-30]": 6.01}, "highest_hop": 2, "migration_barrier_eV": {"r²SCAN": 1.45, "PBEsol": 1.39, "RPBE": 1.35}}}, {"defect": "Cl as an interstitial, or on a site beside an interstitial Rh atom", "searched": {"PET-MAD": {"starts": 143, "forms": 51, "paths": 960}, "r²SCAN": {"forms": 9, "paths": 11, "further_tops_looked_at": 13}}, "forms": [{"form": "A", "Cl": {"height_A": 0.68, "neighbours_A": {"Rh": [2.29, 2.32, 2.32, 2.37, 2.46, 2.47]}, "next_atom_beyond_those_A": 2.77, "Voronoi_volume_A3": 13.0, "from_the_nearest_Rh_site_A": 1.51, "Bader_charge_e": -0.44}, "host_atoms_well_off_their_sites": 1, "over_the_lowest_form_eV": {"r²SCAN": 0.0}}, {"form": "B", "Cl": {"height_A": 1.51, "neighbours_A": {"Rh": [2.33, 2.34, 2.38, 2.4, 2.51]}, "next_atom_beyond_those_A": 2.96, "Voronoi_volume_A3": 15.3, "from_the_nearest_Rh_site_A": 1.25, "Bader_charge_e": -0.43}, "Rh_atom_farthest_off_a_site": {"height_A": 1.12, "neighbours_A": {"Rh": [2.46, 2.49, 2.51, 2.54, 2.54, 2.69, 2.77, 2.87], "Cl": [2.51]}, "next_atom_beyond_those_A": 3.17, "Voronoi_volume_A3": 14.0, "from_the_nearest_Rh_site_A": 1.66}, "Cl_to_that_A": 2.51, "host_atoms_well_off_their_sites": 3, "over_the_lowest_form_eV": {"r²SCAN": 0.11}}, {"form": "C", "Cl": {"height_A": 0.34, "neighbours_A": {"Rh": [2.34, 2.37, 2.4, 2.44, 2.61, 2.85]}, "next_atom_beyond_those_A": 3.03, "Voronoi_volume_A3": 15.2, "from_the_nearest_Rh_site_A": 0.77, "Bader_charge_e": -0.43}, "Rh_atom_farthest_off_a_site": {"height_A": 0.53, "neighbours_A": {"Rh": [2.38, 2.39, 2.42, 2.52, 2.6, 2.7, 2.96], "Cl": [2.61]}, "next_atom_beyond_those_A": 2.98, "Voronoi_volume_A3": 13.9, "from_the_nearest_Rh_site_A": 1.64}, "Cl_to_that_A": 2.61, "host_atoms_well_off_their_sites": 2, "over_the_lowest_form_eV": {"r²SCAN": 0.58}}, {"form": "D", "Cl": {"height_A": 0.53, "neighbours_A": {"Rh": [2.24, 2.27, 2.27, 2.27]}, "next_atom_beyond_those_A": 2.79, "Voronoi_volume_A3": 14.1, "from_the_nearest_Rh_site_A": 0.97, "Bader_charge_e": -0.41}, "Rh_atom_farthest_off_a_site": {"height_A": 0.38, "neighbours_A": {"Cl": [2.27], "Rh": [2.37, 2.52, 2.54, 2.6, 2.73, 2.74, 2.77]}, "next_atom_beyond_those_A": 3.28, "Voronoi_volume_A3": 14.2, "from_the_nearest_Rh_site_A": 1.32}, "Cl_to_that_A": 2.27, "host_atoms_well_off_their_sites": 2, "over_the_lowest_form_eV": {"r²SCAN": 0.65}}, {"form": "E", "Cl": {"height_A": 0.39, "neighbours_A": {"Rh": [2.31, 2.39, 2.42, 2.59]}, "next_atom_beyond_those_A": 2.87, "Voronoi_volume_A3": 16.1, "from_the_nearest_Rh_site_A": 0.57, "Bader_charge_e": -0.43}, "Rh_atom_farthest_off_a_site": {"height_A": 1.2, "neighbours_A": {"Rh": [2.44, 2.5, 2.51, 2.54, 2.6, 2.62, 2.75, 2.9]}, "next_atom_beyond_those_A": 3.11, "Voronoi_volume_A3": 15.1, "from_the_nearest_Rh_site_A": 1.46}, "Cl_to_that_A": 3.38, "host_atoms_well_off_their_sites": 4, "over_the_lowest_form_eV": {"r²SCAN": 0.74}}, {"form": "F", "Cl": {"height_A": 0.55, "neighbours_A": {"Rh": [2.17, 2.19, 2.2, 2.23, 2.57]}, "next_atom_beyond_those_A": 3.07, "Voronoi_volume_A3": 13.3, "from_the_nearest_Rh_site_A": 1.45, "Bader_charge_e": -0.41}, "over_the_lowest_form_eV": {"r²SCAN": 1.0}}], "lowest_form_over_the_lowest_state_of_Cl_here_eV": {"r²SCAN": 0.36, "PBEsol": 0.23, "RPBE": 0.39}, "main_hops": [{"hop": 1, "between_forms": ["A", "D"], "atoms_that_move_A": [["Cl", 2.02], ["Rh", 1.42], ["Rh", 1.22], ["Rh", 0.93]], "Cl_at_the_top": {"height_A": 0.34, "neighbours_A": {"Rh": [2.27, 2.28, 2.33, 2.35, 2.45]}, "next_atom_beyond_those_A": 2.91, "Voronoi_volume_A3": 14.0, "Bader_charge_e": -0.43}, "top_over_its_two_ends_eV": {"r²SCAN": [0.81, 0.17]}, "top_over_the_lowest_form_eV": {"r²SCAN": 0.81}}, {"hop": 2, "between_forms": ["C", "E"], "atoms_that_move_A": [["Rh", 1.74], ["Rh", 1.63], ["Rh", 1.49], ["Rh", 1.28], ["Rh", 1.16]], "Rh_at_the_top": {"height_A": 1.13, "neighbours_A": {"Rh": [2.33, 2.45, 2.46, 2.53, 2.62, 2.79, 2.84]}, "next_atom_beyond_those_A": 3.01, "Voronoi_volume_A3": 14.8, "Bader_charge_e": 0.04}, "top_over_its_two_ends_eV": {"r²SCAN": [0.39, 0.23]}, "top_over_the_lowest_form_eV": {"r²SCAN": 0.96}}, {"hop": 3, "between_forms": ["D", "F"], "atoms_that_move_A": [["Rh", 0.68]], "Rh_at_the_top": {"height_A": 1.12, "neighbours_A": {"Rh": [2.39, 2.53, 2.56, 2.62, 2.62, 2.67, 2.77, 2.84, 2.87, 2.91]}, "next_atom_beyond_those_A": 3.45, "Voronoi_volume_A3": 14.9, "Bader_charge_e": 0.0}, "top": "Its higher end, as no barrier was found between the two.", "top_over_its_two_ends_eV": {"r²SCAN": [0.35, 0.0]}, "top_over_the_lowest_form_eV": {"r²SCAN": 1.0}}, {"hop": 4, "between_forms": ["A", "F"], "atoms_that_move_A": [["Cl", 1.81], ["Rh", 1.27]], "Cl_at_the_top": {"height_A": 0.5, "neighbours_A": {"Rh": [2.14, 2.19, 2.26, 2.28, 2.4]}, "next_atom_beyond_those_A": 2.88, "Voronoi_volume_A3": 12.7, "Bader_charge_e": -0.42}, "top_over_its_two_ends_eV": {"r²SCAN": [1.05, 0.05]}, "top_over_the_lowest_form_eV": {"r²SCAN": 1.05}}], "lowest_route_along_[001]": {"hops_in_a_repeat": 7, "repeat_A": {"[001]": 3.8, "[1-30]": 0.0}, "highest_hop": 2, "migration_barrier_eV": {"r²SCAN": 0.96, "PBEsol": 1.25, "RPBE": 0.85}}, "lowest_route_along_[1-30]": {"hops_in_a_repeat": 6, "repeat_A": {"[001]": 0.0, "[1-30]": 6.01}, "highest_hop": 4, "migration_barrier_eV": {"r²SCAN": 1.05, "PBEsol": 1.14, "RPBE": 0.96}}}], "result": {"in the perfect crystal": {"carried_in_r²SCAN_by": "Cl in place of Rh, with one Rh vacancy", "activation_energy_eV": {"r²SCAN": 2.73, "PBEsol": 3.18, "RPBE": 2.6}}, "along [001]": {"carried_in_r²SCAN_by": "Cl as an interstitial, or on a site beside an interstitial Rh atom", "activation_energy_eV": {"r²SCAN": 1.33, "PBEsol": 1.48, "RPBE": 1.24}}, "along [1-30]": {"carried_in_r²SCAN_by": "Cl as an interstitial, or on a site beside an interstitial Rh atom", "activation_energy_eV": {"r²SCAN": 1.42, "PBEsol": 1.37, "RPBE": 1.35}}, "segregation_energy_eV_negative_if_bound": {"r²SCAN": -1.6, "PBEsol": -1.53, "RPBE": -1.45}, "easiest_top_over_the_lowest_state_in_the_perfect_crystal_eV": {"r²SCAN": -0.27, "PBEsol": -0.16, "RPBE": -0.21}, "easiest_direction_less_the_perfect_crystal_eV": {"r²SCAN": -1.4, "PBEsol": -1.81, "RPBE": -1.36}, "agreement": "The methods agree on the sign. In r²SCAN, PBEsol and RPBE the activation energy is lower along the boundary. They span 0.45 eV, or 25% of the largest.", "with_the_segregation_energy_counted": {"about": "That difference plus the segregation energy is the change in the activation energy of the flux of Cl, while it's dilute and in equilibrium with the perfect crystal. A strongly bound one soon fills its sites, and then gains less.", "easiest_direction_less_the_perfect_crystal_eV": {"r²SCAN": -3.0, "PBEsol": -3.34, "RPBE": -2.81}, "agreement": "The methods agree on the sign. In r²SCAN, PBEsol and RPBE that flux has a lower activation energy along the boundary. They span 0.53 eV, or 16% of the largest."}, "log10_rates": {"about": "The common logarithm of (kT/h) exp(−E/kT), per second, with that activation energy as E. The prefactor is assumed, and entropies and correlation are left out, so it may be off by a few powers of ten.", "at_100_C": {"easiest direction": {"r²SCAN": -5.1, "PBEsol": -5.6, "RPBE": -3.9, "spread": 1.7}, "perfect crystal": {"r²SCAN": -24.0, "PBEsol": -30.1, "RPBE": -22.2, "spread": 7.9}}, "at_400_C": {"easiest direction": {"r²SCAN": 3.2, "PBEsol": 2.9, "RPBE": 3.9, "spread": 1.0}, "perfect crystal": {"r²SCAN": -7.3, "PBEsol": -10.7, "RPBE": -6.3, "spread": 4.4}}}}, "structures": {"of": "Cl as an interstitial, or on a site beside an interstitial Rh atom, at the boundary, relaxed in r²SCAN", "cell_A": [[7.6012, 6.0093, 0.0], [-7.6012, 6.0093, 0.0], [0.0, 0.0, 23.541]], "boundary_at_z_A": 11.77, "symbols": "Rh Rh Rh Rh Rh Rh Rh Rh Rh Rh Rh Rh Rh Rh Rh Rh Rh Rh Rh Rh Rh Rh Rh Rh Rh Rh Rh Rh Rh Rh Rh Rh Rh Rh Rh Rh Rh Rh Rh Rh Rh Rh Rh Rh Rh Rh Rh Rh Rh Rh Rh Rh Rh Rh Rh Rh Rh Rh Rh Rh Rh Rh Rh Rh Rh Rh Rh Rh Rh Rh Rh Rh Rh Rh Rh Rh Rh Rh Rh Rh Rh Rh Rh Rh Rh Rh Rh Rh Rh Rh Rh Rh Rh Rh Rh Rh Rh Rh Rh Rh Rh Rh Rh Rh Rh Rh Rh Rh Rh Rh Rh Rh Rh Rh Rh Rh Rh Rh Rh Rh Rh Rh Rh Rh Rh Rh Rh Rh Rh Rh Rh Rh Rh Rh Rh Rh Rh Rh Rh Rh Rh Rh Rh Rh Rh Rh Rh Rh Rh Rh Rh Rh Cl", "lowest_form_A": [[-1.9, 8.8, 0.58], [-3.8, 6.89, 0.99], [-1.9, 11.11, 1.77], [-1.9, 8.11, 21.77], [-3.8, 9.9, 22.55], [-1.9, 11.8, 22.96], [1.9, 2.79, 0.58], [0.0, 0.88, 0.99], [1.9, 5.11, 1.77], [1.9, 2.1, 21.77], [0.0, 3.89, 22.55], [1.9, 5.79, 22.96], [1.9, 8.8, 0.58], [0.0, 6.89, 0.99], [1.9, 11.11, 1.77], [1.9, 8.11, 21.77], [0.0, 9.9, 22.55], [1.9, 11.8, 22.96], [5.7, 8.8, 0.58], [3.8, 6.89, 0.99], [5.7, 11.11, 1.77], [5.7, 8.11, 21.77], [3.8, 9.9, 22.55], [5.7, 11.8, 22.96], [-3.8, 9.31, 2.25], [-1.9, 7.51, 2.84], [-3.8, 11.71, 3.47], [-1.9, 9.9, 4.09], [-3.8, 8.11, 4.66], [-1.92, 6.32, 5.24], [-3.79, 10.51, 5.86], [-1.89, 8.71, 6.47], [-3.81, 6.92, 7.04], [-1.88, 11.13, 7.65], [-3.8, 9.31, 8.24], [-1.9, 7.5, 8.87], [-3.81, 11.73, 9.42], [-1.92, 9.88, 9.97], [-3.8, 8.11, 10.71], [-1.93, 6.25, 11.18], [-1.93, 9.2, 12.35], [-3.82, 11.12, 12.85], [-1.92, 6.9, 13.57], [-3.78, 8.7, 14.11], [-1.89, 10.49, 14.65], [-3.81, 6.3, 15.3], [-1.88, 8.11, 15.91], [-3.79, 9.91, 16.49], [-1.9, 11.7, 17.06], [-3.8, 7.5, 17.68], [-1.9, 9.31, 18.3], [-3.8, 11.11, 18.87], [-1.91, 6.89, 19.45], [-3.8, 8.7, 20.07], [-1.9, 10.51, 20.7], [-3.8, 6.3, 21.29], [0.0, 3.3, 2.26], [1.9, 1.5, 2.84], [-0.0, 5.7, 3.47], [1.9, 3.89, 4.1], [0.0, 2.09, 4.67], [1.9, 0.31, 5.25], [-0.0, 4.52, 5.83], [1.9, 2.7, 6.48], [-0.0, 0.91, 7.09], [1.89, 5.12, 7.6], [-0.0, 3.32, 8.2], [1.88, 1.49, 8.91], [-0.0, 5.79, 9.41], [1.98, 3.94, 9.93], [-0.01, 1.42, 11.81], [2.05, 0.08, 11.19], [2.05, 3.2, 12.4], [-0.01, 5.2, 12.84], [1.92, 0.88, 13.56], [-0.0, 2.73, 14.14], [1.91, 4.5, 14.7], [-0.0, 0.29, 15.27], [1.9, 2.1, 15.92], [-0.0, 3.9, 16.51], [1.89, 5.69, 17.08], [-0.0, 1.49, 17.68], [1.9, 3.3, 18.3], [-0.0, 5.1, 18.9], [1.9, 0.88, 19.44], [-0.0, 2.69, 20.07], [1.9, 4.5, 20.7], [-0.0, 0.29, 21.28], [0.0, 9.31, 2.25], [1.9, 7.51, 2.84], [-0.0, 11.71, 3.47], [1.9, 9.9, 4.09], [-0.0, 8.11, 4.65], [1.91, 6.32, 5.23], [-0.0, 10.52, 5.87], [1.89, 8.71, 6.47], [-0.0, 6.93, 7.03], [1.88, 11.13, 7.65], [-0.0, 9.31, 8.27], [1.89, 7.5, 8.87], [-0.0, 11.73, 9.53], [1.91, 9.88, 9.97], [-0.0, 8.14, 10.76], [1.93, 6.25, 11.18], [1.92, 9.2, 12.35], [-0.0, 11.04, 12.76], [1.91, 6.9, 13.57], [-0.0, 8.68, 14.05], [1.88, 10.49, 14.65], [-0.0, 6.28, 15.28], [1.88, 8.11, 15.91], [-0.0, 9.9, 16.48], [1.89, 11.7, 17.06], [-0.0, 7.5, 17.7], [1.9, 9.31, 18.3], [-0.0, 11.1, 18.87], [1.9, 6.89, 19.45], [-0.0, 8.7, 20.08], [1.9, 10.51, 20.7], [-0.0, 6.3, 21.29], [3.8, 9.31, 2.25], [5.7, 7.51, 2.84], [3.8, 11.71, 3.47], [5.7, 9.9, 4.1], [3.8, 8.11, 4.66], [5.7, 6.32, 5.25], [3.79, 10.51, 5.86], [5.7, 8.7, 6.48], [3.8, 6.92, 7.05], [5.7, 11.13, 7.6], [3.79, 9.31, 8.24], [5.72, 7.5, 8.91], [3.8, 11.73, 9.42], [5.62, 9.94, 9.93], [3.8, 8.11, 10.71], [5.54, 6.09, 11.19], [5.54, 9.21, 12.4], [3.8, 11.12, 12.85], [5.67, 6.89, 13.56], [3.77, 8.7, 14.11], [5.68, 10.51, 14.7], [3.8, 6.3, 15.3], [5.7, 8.11, 15.91], [3.79, 9.91, 16.49], [5.71, 11.7, 17.08], [3.8, 7.5, 17.68], [5.7, 9.31, 18.3], [3.8, 11.1, 18.87], [5.7, 6.89, 19.44], [3.8, 8.7, 20.07], [5.7, 10.51, 20.7], [3.8, 6.3, 21.29], [-0.0, 3.59, 11.09]], "top_of_the_easiest_route_A": [[-1.9, 8.8, 0.58], [-3.8, 6.89, 0.99], [-1.9, 11.11, 1.77], [-1.9, 8.11, 21.77], [-3.8, 9.9, 22.55], [-1.9, 11.8, 22.96], [1.9, 2.79, 0.58], [0.0, 0.88, 0.99], [1.9, 5.11, 1.77], [1.9, 2.1, 21.77], [0.0, 3.89, 22.55], [1.9, 5.79, 22.96], [1.9, 8.8, 0.58], [0.0, 6.89, 0.99], [1.9, 11.11, 1.77], [1.9, 8.11, 21.77], [0.0, 9.9, 22.55], [1.9, 11.8, 22.96], [5.7, 8.8, 0.58], [3.8, 6.89, 0.99], [5.7, 11.11, 1.77], [5.7, 8.11, 21.77], [3.8, 9.9, 22.55], [5.7, 11.8, 22.96], [-3.8, 9.32, 2.26], [-1.9, 7.52, 2.84], [-3.8, 11.73, 3.46], [-1.89, 9.92, 4.09], [-3.8, 8.12, 4.66], [-1.9, 6.33, 5.24], [-3.8, 10.56, 5.82], [-1.9, 8.73, 6.47], [-3.8, 6.94, 7.07], [-1.9, 11.16, 7.6], [-3.81, 9.37, 8.16], [-1.97, 7.58, 8.93], [-3.81, 11.73, 9.48], [-1.8, 10.05, 9.94], [-3.79, 7.08, 12.13], [-1.66, 6.12, 11.22], [3.76, 2.86, 10.64], [-3.83, 11.09, 12.74], [-1.84, 6.8, 13.62], [-3.8, 8.7, 14.14], [-1.94, 10.46, 14.74], [-3.81, 6.27, 15.26], [-1.91, 8.07, 15.93], [-3.81, 9.87, 16.53], [-1.92, 11.68, 17.1], [-3.8, 7.47, 17.69], [-1.89, 9.29, 18.31], [-3.81, 11.1, 18.91], [-1.9, 6.87, 19.45], [-3.8, 8.68, 20.07], [-1.9, 10.5, 20.7], [-3.8, 6.3, 21.28], [0.0, 3.31, 2.25], [1.9, 1.51, 2.84], [-0.01, 5.71, 3.47], [1.89, 3.91, 4.09], [0.01, 2.12, 4.66], [1.9, 0.32, 5.24], [-0.02, 4.53, 5.86], [1.9, 2.72, 6.46], [0.02, 0.94, 7.04], [1.9, 5.15, 7.6], [-0.03, 3.32, 8.23], [1.96, 1.57, 8.93], [-0.02, 5.76, 9.37], [1.71, 4.01, 9.97], [0.01, 2.14, 10.67], [1.68, 0.13, 11.2], [1.84, 3.19, 12.38], [0.03, 5.04, 12.86], [1.78, 0.83, 13.61], [-0.01, 2.64, 14.14], [1.91, 4.43, 14.7], [-0.03, 0.25, 15.35], [1.9, 2.07, 15.95], [-0.01, 3.87, 16.5], [1.92, 5.66, 17.09], [-0.0, 1.47, 17.69], [1.89, 3.28, 18.31], [-0.01, 5.08, 18.88], [1.9, 0.86, 19.45], [-0.01, 2.68, 20.08], [1.9, 4.5, 20.71], [0.0, 0.29, 21.29], [0.0, 9.32, 2.25], [1.9, 7.52, 2.84], [0.0, 11.72, 3.47], [1.9, 9.91, 4.09], [-0.01, 8.13, 4.66], [1.89, 6.34, 5.23], [0.02, 10.54, 5.86], [1.91, 8.73, 6.48], [-0.02, 6.96, 7.04], [1.93, 11.17, 7.66], [0.03, 9.36, 8.23], [1.92, 7.52, 8.86], [-0.0, 11.79, 9.4], [1.91, 9.92, 10.0], [0.07, 8.07, 10.63], [1.87, 6.23, 11.19], [1.81, 9.06, 12.37], [0.0, 11.12, 12.89], [1.91, 6.8, 13.59], [0.01, 8.62, 14.17], [1.93, 10.47, 14.65], [0.02, 6.24, 15.33], [1.92, 8.08, 15.91], [0.0, 9.88, 16.51], [1.9, 11.67, 17.07], [0.0, 7.47, 17.68], [1.9, 9.29, 18.3], [0.0, 11.09, 18.89], [1.89, 6.88, 19.46], [0.0, 8.68, 20.07], [1.9, 10.5, 20.7], [-0.0, 6.3, 21.29], [3.8, 9.32, 2.25], [5.7, 7.52, 2.83], [3.8, 11.72, 3.47], [5.7, 9.91, 4.09], [3.8, 8.12, 4.66], [5.71, 6.34, 5.23], [3.8, 10.54, 5.87], [5.69, 8.73, 6.47], [3.8, 6.94, 7.04], [5.67, 11.16, 7.65], [3.8, 9.34, 8.26], [5.67, 7.52, 8.86], [3.81, 11.8, 9.53], [5.7, 9.9, 10.0], [3.78, 8.1, 10.74], [5.72, 6.31, 11.19], [5.83, 9.03, 12.36], [3.82, 10.53, 11.91], [5.68, 6.8, 13.6], [3.8, 8.67, 14.04], [5.68, 10.44, 14.63], [3.79, 6.25, 15.3], [5.67, 8.09, 15.91], [3.8, 9.88, 16.46], [5.69, 11.67, 17.06], [3.79, 7.48, 17.69], [5.7, 9.29, 18.3], [3.8, 11.08, 18.87], [5.7, 6.87, 19.45], [3.8, 8.69, 20.08], [5.7, 10.51, 20.7], [3.8, 6.3, 21.3], [-1.26, 9.3, 12.13]]}, "notes_on_the_results": {"doubts": ["For Cl as an interstitial, or on a site beside an interstitial Rh atom, at the boundary: its highest hop along [001] moves 5 atoms at once, by 7.3 Å in all, in a cell only 9.7 Å wide, so its barrier may depend on that width."]}, "run_times": ["search for forms and paths on the learned potential PET-MAD, 28 runs (107 to 153 atoms): 3 to 1,934 s each on 8 vCPUs (AMD EPYC, Intel Xeon).", "search for forms and paths on the learned potential PET-MAD, 2 runs (151 to 153 atoms): 4,673 to 6,140 s each on 16 vCPUs (AMD EPYC).", "r²SCAN relaxations of forms, paths and saddles in the DFT code, 82 runs (107 to 153 atoms): 224 to 24,281 s each on 8 vCPUs (AMD EPYC, Intel Xeon).", "r²SCAN single point, with a search for lower electronic states, in the DFT code, 23 runs (107 to 153 atoms): 35 to 60 s each on one H100.", "PBEsol stresses of the perfect crystal, for its lattice, in the DFT code (1 atoms): 6 s on 16 vCPUs (AMD EPYC).", "PBEsol single point, with a search for lower electronic states, in the DFT code, 10 runs (108 to 153 atoms): 23 to 38 s each on one H100.", "RPBE stresses of the perfect crystal, for its lattice, in the DFT code (1 atoms): 5 s on 16 vCPUs (AMD EPYC).", "RPBE single point, with a search for lower electronic states, in the DFT code, 10 runs (108 to 153 atoms): 20 to 34 s each on one H100.", "r²SCAN single point, with a search for lower electronic states, in the DFT code, 2 runs (108 to 152 atoms): 39 to 40 s each on one H200.", "PBEsol single point, with a search for lower electronic states, in the DFT code, 3 runs (109 to 152 atoms): 217 to 878 s each on 16 vCPUs (AMD EPYC, Intel Xeon).", "RPBE single point, with a search for lower electronic states, in the DFT code, 3 runs (109 to 152 atoms): 337 to 624 s each on 16 vCPUs (AMD EPYC, Intel Xeon).", "PBEsol single point, with a search for lower electronic states, in the DFT code, 2 runs (107 atoms): 249 to 360 s each on 8 vCPUs (AMD EPYC, Intel Xeon).", "RPBE single point, with a search for lower electronic states, in the DFT code, 2 runs (107 atoms): 237 to 432 s each on 8 vCPUs (AMD EPYC, Intel Xeon).", "r²SCAN single point, with a search for lower electronic states, in the DFT code, 3 runs (109 atoms): 240 to 872 s each on 16 vCPUs (AMD EPYC, Intel Xeon).", "PBEsol single point, with a search for lower electronic states, in the DFT code (108 atoms): 25 s on one H200.", "RPBE single point, with a search for lower electronic states, in the DFT code (108 atoms): 25 s on one H200."]}